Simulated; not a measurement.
{"formula": "Ca4NiCu", "space_group": "C2/c", "property": "magnetic ground state among collinear orders", "method": {"name": "r²SCAN", "program": "dft", "known_error": "On metals of V to Ni other than oxides and halides in our tests, it told rightly whether a magnet has a net moment or is an antiferromagnet in 82 of 96, made strong magnets' net moments 14% too large on average, and gave moments to 13 of 22 that have no magnetic order. Its competing phases and elements may have used any of our builds. Put on one zero, their energies agreed within 0.13 meV per atom in nine of ten, but about one magnetic run in fifty ended in another state."}, "notes": ["The moments are spins alone, and a site's is that within a sphere whose radius is about 0.4 of its atom's shortest bond.", "Plain r²SCAN's moments in the antiferromagnetic metals that we tested were about right where the measured ones are large, but 1 to 2 μB too high where those are about 2 μB or less. Plain r²SCAN also gives moments, small or large, to many metals that have no magnetic order."], "caution": "Some of these results are doubtful; see the notes after them.", "values": {"magnetic_order": "antiferromagnetic", "kind_of_order_is_decided_in_this_method": false, "net_moment_μB_per_formula_unit": 0.0, "site_moments_μB": {"Ni": [0.23, -0.23]}, "list_of_orders": [{"order": "the ground state's order (spins opposed in all of the Ni–Ni pairs at 7.76 Å and half at 7.79 Å)", "energy_meV_per_magnetic_atom": -0.7}, {"order": "parallel spins", "energy_meV_per_magnetic_atom": 0}, {"order": "spins opposed in none of the Ni–Ni pairs at 7.76 Å and all at 7.79 Å", "energy_meV_per_magnetic_atom": 0.2}, {"order": "no moments", "energy_meV_per_magnetic_atom": 4.0}]}, "structure": {"cell": {"a": 9.266, "b": 13.597, "c": 6.505, "beta": 124.34}, "sites": [["Ca", "8f", 0.1256, 0.1772, 0.0984], ["Ca", "8f", 0.204, 0.4408, 0.2687], ["Ni", "4e", 0, 0.0017, 0.25], ["Cu", "4e", 0, 0.6349, 0.25]], "relaxed_in": "r²SCAN", "starting_structure": "a guess, made by putting other elements into a known structure and scaling its cell"}, "ground_state": {"method": "r²SCAN", "program": "dft", "energy_above_hull_meV_per_atom": 83}, "notes_on_the_results": {"notes": ["By their coarse meshes of k-points, the list's energies can be several meV off.", "The magnetic order is undecided, since the lowest states are too close to rank with confidence. The values are for one of them. Spins are parallel out to 6.50 Å, and opposed in all of the Ni–Ni pairs at 7.76 Å and in half at 7.79 Å. The spins form alternating (110) layers, 6.7 Å apart. DFT often gives a metal weak moments that the real one lacks, so this one's may not be real.", "This is the lowest state found from ten collinear starts. The list's distances and energies, per Ni, are from rougher runs with fewer k-points, on the structure relaxed from parallel spins. With the full k-points, and relaxed only where that promised a gain, this state lies 0.5 meV per Ni below parallel spins. Relaxing this order promised next to no gain, so its structure is the one to which the parallel start relaxed."]}}